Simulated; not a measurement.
{"formula": "NbRu6Al5", "space_group": "Cmmm", "property": "orbital make-up of the electronic states", "method": {"name": "r²SCAN, with Löwdin's projections of the states", "program": "our DFT code", "known_error": "In our tests on 61 crystals, our DFT code and VASP agreed within 0.05 eV on a centre and 1 point on a share nine times in ten, but another choice of orbitals often changes a share by 10 to 60% of itself, and typically moves a centre by 0.1 eV, or by 0.3 for an early metal's d and 0.7 for a metal's p."}, "notes": ["Our DFT code projects the states on free atoms' orbitals, made orthogonal by Löwdin's method, and our own script averages over energy, so counts and shares are approximate.", "A shell's centre is the mean energy of the middle 80% of its filled states, over all its element's atoms, and its marks are the means around their 10% and 90% points. Its count includes its share of the bonds, so a formally empty shell has one too.", "Energies are from the Fermi level, and states are counted down to −12 eV, or −17 for Nb 4d and Al 3p. A shell may have gaps between its marks, so its centre is a mean and needn't be a level. Weight in a distant band can pull a mark far out, and the centre too.", "Densities of states are of both spins, and are converged to about 5%, except beside narrow peaks and in dips. Those at the Fermi level are averaged over about 0.1 eV, so beside a steep edge they take in its tail.", "The rest of the states lies in shells that aren't named, such as most elements' outer s, or in no orbital, as between the atoms. Most metals' empty p shells aren't projected on, so their neighbours' counts and shares take in part of that weight."], "structure": {"cell": {"a": 4.268, "b": 12.743, "c": 6.047}, "sites": [["Nb", "2a", 0, 0, 0], ["Ru", "4l", 0, 0.5, 0.2563], ["Ru", "8n", 0, 0.169, 0.2526], ["Al", "2d", 0, 0, 0.5], ["Al", "4i", 0, 0.3334, 0], ["Al", "4j", 0, 0.3344, 0.5]], "relaxed_in": "r²SCAN", "starting_structure": "a guess, made by putting other elements into a known structure and scaling its cell"}, "values": {"filled_shells": {"Nb 4d": {"electrons_per_atom": 3.9, "centre_eV": -3.16, "lower_mark_eV": -5.4, "upper_mark_eV": -1.3}, "Ru 4d": {"electrons_per_atom": 7.5, "centre_eV": -2.21, "lower_mark_eV": -4.7, "upper_mark_eV": -0.5}, "Al 3p": {"electrons_per_atom": 2.0, "centre_eV": -3.54, "lower_mark_eV": -6.7, "upper_mark_eV": -0.9}}, "states_at_the_fermi_level_per_eV_per_atom": 0.69, "mean_states_per_eV_per_atom_in_ranges_from_the_fermi_level": {"−1.5 to 0 eV": 1.12, "−0.3 to 0 eV": 0.83, "0 to 0.3 eV": 0.47, "0 to 1.5 eV": 0.21}, "shares_at_the_fermi_level_percent": {"Ru 4d": 79, "Al 3p": 11, "Nb 4d": 3, "the rest": 7}, "states_at_the_fermi_level_per_eV_per_atom_of_its_element": {"Nb 4d": 0.27, "Ru 4d": 1.09, "Al 3p": 0.18}}, "ground_state": {"method": "r²SCAN", "program": "our DFT code", "energy_above_hull_meV_per_atom": 0, "magnetic_order": "none"}, "notes_on_the_results": {"notes": ["Within 1.5 eV of the Fermi level the density of states, per eV and atom and averaged over about 0.1 eV, is highest (1.50) at −0.90 eV. It stays above half of that from −2.23 to −0.08 eV, which reaches beyond those 1.5 eV. Within 1.5 eV of the Fermi level it is lowest (0.097) at +1.40 eV."]}, "run_times": {"this_property": ["Our DFT code, r²SCAN single point with density of states (12 atoms, 486 k-points, 2,816-point k-mesh for the density of states): 33 s on 16 vCPUs (AMD EPYC)."]}}